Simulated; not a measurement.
{"series": "Ordered monolayers: R = undecyl; bare Al(111); 4.15 molecules per nm²", "what_changes": "the head", "about": "These values are gathered from the members' own records, and the series may have further members that aren't given here. A pair of members is compared in the methods that have both. The methods disagree on it if two put it in opposite orders, each by more than any stated margin, and it's otherwise too close to tell if one is within that margin. Signs are counted likewise. A percentage is null where the mean size is within the margin. Agreement between methods doesn't show that they're right.", "quantities": [{"quantity": "the energy of the equation, per molecule, in eV", "methods_and_checks": ["Plane-wave PAW DFT in VASP 6.6.1, at 0 K with no vibrations. rev-vdW-DF2 relaxed the structures, and r²SCAN+rVV10, optB88-vdW and BEEF-vdW are single points on those. This slab is thin: in single points with six more planes, three layers bound 0.05 to 0.14 eV (3 to 4%) more weakly, and their changes of work function were up to 0.1 eV (8%) more negative. These calculations missed our marks against measured monolayers, as their changes of work function are off by 69 to 87%, mostly too negative, and their energies are unchecked. A second, harder search of 55 random layers found a packing over 0.1 eV lower for 3 of them, by up to 0.3 eV (16%). It moved their changes of work function, which depend strongly on the packing, by about 0.14 eV (12%) on average, and by up to 1.6 eV."], "members": [{"member": "R–COOH → RCOO* + ½ H₂", "rev-vdW-DF2": -2.62, "r²SCAN+rVV10": -2.61, "optB88-vdW": -3.12, "BEEF-vdW": -2.34}, {"member": "R–PO(OH)₂ → RPO₃H* + ½ H₂", "rev-vdW-DF2": -3.34, "r²SCAN+rVV10": -3.33, "optB88-vdW": -3.89, "BEEF-vdW": -2.92}, {"member": "R–SH → RS* + ½ H₂", "rev-vdW-DF2": -2.07, "r²SCAN+rVV10": -2.0, "optB88-vdW": -2.46, "BEEF-vdW": -1.72}], "agreement": {"margin": 0.1, "all methods": {"on_each_member's_sign": {"agree": 3, "disagree": 0}, "on_each_pair's_order": {"agree": 3, "disagree": 0}}, "r²SCAN+rVV10 against rev-vdW-DF2": {"on_each_member's_sign": {"agree": 3, "disagree": 0}, "on_each_pair's_order": {"agree": 3, "disagree": 0}, "mean_difference": 0.03, "mean_absolute_difference_as_percent_of_the_mean_size": 1.1, "mean_absolute_difference_in_changes_between_members_as_percent_of_their_mean_size": 4.7}, "optB88-vdW against rev-vdW-DF2": {"on_each_member's_sign": {"agree": 3, "disagree": 0}, "on_each_pair's_order": {"agree": 3, "disagree": 0}, "mean_difference": -0.48, "mean_absolute_difference_as_percent_of_the_mean_size": 17.9, "mean_absolute_difference_in_changes_between_members_as_percent_of_their_mean_size": 12.6}, "BEEF-vdW against rev-vdW-DF2": {"on_each_member's_sign": {"agree": 3, "disagree": 0}, "on_each_pair's_order": {"agree": 3, "disagree": 0}, "mean_difference": 0.35, "mean_absolute_difference_as_percent_of_the_mean_size": 13.1, "mean_absolute_difference_in_changes_between_members_as_percent_of_their_mean_size": 11.0}}}, {"quantity": "the change of work function, in eV", "methods_and_checks": ["Plane-wave PAW DFT in VASP 6.6.1, at 0 K with no vibrations. rev-vdW-DF2 relaxed the structures, and r²SCAN+rVV10, optB88-vdW and BEEF-vdW are single points on those. This slab is thin: in single points with six more planes, three layers bound 0.05 to 0.14 eV (3 to 4%) more weakly, and their changes of work function were up to 0.1 eV (8%) more negative. These calculations missed our marks against measured monolayers, as their changes of work function are off by 69 to 87%, mostly too negative, and their energies are unchecked. A second, harder search of 55 random layers found a packing over 0.1 eV lower for 3 of them, by up to 0.3 eV (16%). It moved their changes of work function, which depend strongly on the packing, by about 0.14 eV (12%) on average, and by up to 1.6 eV."], "members": [{"member": "R–COOH → RCOO* + ½ H₂", "rev-vdW-DF2": -1.45, "r²SCAN+rVV10": -1.59, "optB88-vdW": -1.41, "BEEF-vdW": -1.37}, {"member": "R–PO(OH)₂ → RPO₃H* + ½ H₂", "rev-vdW-DF2": -1.73, "r²SCAN+rVV10": -1.86, "optB88-vdW": -1.7, "BEEF-vdW": -1.66}, {"member": "R–SH → RS* + ½ H₂", "rev-vdW-DF2": -0.82, "r²SCAN+rVV10": -0.91, "optB88-vdW": -0.77, "BEEF-vdW": -0.75}], "agreement": {"margin": 0.3, "all methods": {"on_each_member's_sign": {"agree": 3, "disagree": 0}, "on_each_pair's_order": {"agree": 2, "disagree": 0, "too_close_to_tell": 1}}, "r²SCAN+rVV10 against rev-vdW-DF2": {"on_each_member's_sign": {"agree": 3, "disagree": 0}, "on_each_pair's_order": {"agree": 2, "disagree": 0, "too_close_to_tell": 1}, "mean_difference": -0.12, "mean_absolute_difference_as_percent_of_the_mean_size": 9.0, "mean_absolute_difference_in_changes_between_members_as_percent_of_their_mean_size": 5.5}, "optB88-vdW against rev-vdW-DF2": {"on_each_member's_sign": {"agree": 3, "disagree": 0}, "on_each_pair's_order": {"agree": 2, "disagree": 0, "too_close_to_tell": 1}, "mean_difference": 0.04, "mean_absolute_difference_as_percent_of_the_mean_size": 3.0, "mean_absolute_difference_in_changes_between_members_as_percent_of_their_mean_size": 2.2}, "BEEF-vdW against rev-vdW-DF2": {"on_each_member's_sign": {"agree": 3, "disagree": 0}, "on_each_pair's_order": {"agree": 2, "disagree": 0, "too_close_to_tell": 1}, "mean_difference": 0.0733, "mean_absolute_difference_as_percent_of_the_mean_size": 5.5, "mean_absolute_difference_in_changes_between_members_as_percent_of_their_mean_size": 1.1}}}]}